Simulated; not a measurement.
{"formula": "CmCO", "space_group": "C2/m", "property": "effective masses", "method": {"name": "r²SCAN without spin–orbit coupling or phonons, as the bare bands' conductivity masses, averaged over each edge's carriers at 300 K", "program": "The DFT code and BoltzTraP2 26.3.1"}, "notes": ["A carrier's mass is the harmonic mean over directions.", "The distance to the next band is the least at one k-point, among the states within 0.1 eV of the edge.", "The moments are held in their order, which a real crystal may have lost at 300 K. Another order, even of nearly the same energy, can halve or double a heavy mass.", "In reality an actinide's 5f bands are much changed by spin–orbit coupling and by correlation, which are left out, so the figures for any edge that is made of them are only a rough guide.", "The remaining notes are on the crystal's structure and ground state.", "Nearly all the compounds of Cm from which the hull is built are copies of like elements' compounds, so a missing competing phase is likelier than usual.", "The gap in r²SCAN is typically 20 to 30% too narrow, by our tests.", "With spin–orbit coupling a gap in r²SCAN is usually too narrow, so it needn't be nearer the real one than the gap without.", "r²SCAN can choose the wrong magnetic order, or give one to a crystal that really has none."], "caution": "Some of these results are doubtful; see the notes after them.", "values": {"electron_mass_mₑ": 1.1, "electron_masses_by_direction_mₑ": {"at 3° from a": 0.59, "along b": 1.4, "at 3° from the normal to the ab plane": 2.4}, "electron_density_of_states_mass_mₑ": 1.2, "effective_density_of_conduction_states_at_300_K_per_cm3": 3.3e+19, "distance_to_the_next_conduction_band_of_its_spin_eV": 0.95, "hole_mass_mₑ": 3.8, "hole_masses_by_direction_mₑ": {"at 12° from [10−1]": 2.0, "along b": 4.7, "at 10° from [101]": 16}, "hole_density_of_states_mass_mₑ": 6.8, "effective_density_of_valence_states_at_300_K_per_cm3": 4.4e+20, "distance_to_the_next_valence_band_of_its_spin_eV": 0.3}, "structure": {"cell": {"a": 6.885, "b": 3.825, "c": 7.065, "beta": 96.57}, "sites": [["Cm", "4i", 0.1873, 0, 0.2114], ["C", "4i", 0.4493, 0, 0.568], ["O", "4i", 0.1482, 0, 0.8777]], "relaxed_in": "r²SCAN", "starting_structure": "a guess, made by putting other elements into another crystal's structure, with its cell estimated from like compounds, by learned potentials and a fit to DFT's volumes"}, "ground_state": {"method": "r²SCAN", "program": "dft", "energy_above_hull_meV_per_atom": 45, "magnetic_order": "antiferromagnetic"}, "notes_on_the_results": {"notes": ["The magnetic cell is twice as large as the crystal's primitive cell. That folds the bands, so the next band can be the same one, brought from another wavevector."], "on_the_method": {"known_error": "We have no test on magnets or on bands as narrow as its holes', whose masses depend strongly on the functional, and whose real carriers often hop as small polarons."}}, "run_times": {"this_property": ["r²SCAN single point with band energies, 6 runs (12 atoms, 210 k-points, spin-polarised): from 10 s (bands at 1 k-point) to 71 s (bands at 260 k-points) on 16 vCPUs (Intel Xeon), summing to 5.0 min.", "BoltzTraP2, band interpolation and Boltzmann transport (12 atoms, 12 bands, 600 irreducible k-points): 12 s on 4 vCPUs (AMD EPYC).", "Together these used 81 vCPU-minutes."]}}